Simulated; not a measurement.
{"film": "amorphous InGaZnO₄ of low density (5.24 g/cm³)", "defect": "an oxygen vacancy", "series": "Oxygen vacancies in amorphous InGaZnO₄ of low density (5.24 g/cm³), from site to site", "method": "Plane-wave PAW DFT in our DFT code, at the one k-point (¼, ¼, ¼) and at the film's own fixed lattice. r²SCAN found the structures, with the middle of a smooth cutoff at 330 eV in the searches and then at 540 eV. HSE06, DD-PBE0 and HISS are single points at those structures, at 510 eV. DD-PBE0 has 1/ε∞ = 0.307 of exact exchange, by the film's calculated ε∞, and HISS is a double range-separated hybrid. An even number of electrons was relaxed without spin, and then tested for a lower magnetic state in r²SCAN, but in the hybrids only at saddles with a narrow gap. \"HSE06, relaxed\" is no single point, but has each structure converged again in HSE06. At each charge DFT relaxed starting structures about the site, and for a full shell that stayed there a learned potential proposed more. The lowest form at the site was taken, which needn't be the lowest in the cell. Where hops were searched, it then settled, step by step, into any lower minimum that it reaches with its electrons kept, either over less than 0.2 eV or, if that minimum is no hop away, by a way no higher than its lowest hop. Values are for the settled form unless they say otherwise. A vacancy lies at that O site of the perfect film which is left over when all O are matched to those by the least movement, so it can move while trapped electrons stay on some of the same metals. An ionised one often settles at another site, and its main level then includes that move. Annealing, which wasn't done, would let an ionised one find lower sites and the glass close up further about it, and so raise its levels. A hop moves an O or H by over 1.5 Å to another site, or changes what an H is bonded to. It keeps any trapped electrons at every minimum and saddle on its way, and in r²SCAN has a barrier back of at least 0.15 eV. Its barrier is r²SCAN's highest saddle over the start, with no zero-point energy or correction for images. Where it has several, those within 0.1 eV of that one were tested too, and some lower ones, as where its prefactor is large. Its rate adds the waiting time over any of them that lengthens the wait by a quarter or more in some method. An untested one may still be the slowest. A rate is along that one way, and counts no time in any minimum but the start. A hop's end may fall further. A single hop may be undone, so these aren't the activation energies of diffusion. Climbing-image nudged elastic bands (NEBs) ran towards the likeliest neighbouring minima. A saddle was sought at each hump, and any that converged was relaxed down both sides, until saddles, or NEBs with no hump, joined the two ends, or a few rounds had run. The lowest hops found are given, with each sort of end in turn. Rates are from harmonic transition-state theory with quantum modes and no thermal expansion, times Skodje and Truhlar's tunnelling factor for a parabolic barrier. A prefactor is one saddle's rate divided by exp(−barrier/kT), so it includes the zero-point energy, which the barrier leaves out. Every method's rate has r²SCAN's prefactor, in which any other mode within 15 cm⁻¹ of zero counts as 15. The modes are the whole cell's, at the lower cutoff. Structures and charges are r²SCAN's. In, Ga and Zn count as bonded to O within 2.65, 2.35 and 2.5 Å, and to H within 2.45, 2.2 and 2.25. A bond to O is broken or made if it passes that by 0.15 Å on both sides. Coordinates are in Å from the O, the vacant site, the H or the middle of two H.", "film's_making": "The film is modelled by 8 cubic, periodic and stoichiometric cells of 168 atoms, with no surface and no hydrogen of their own. A learned potential cooled each from a melt, at 10 K/ps from 1,900 to 700 K, in a swollen box that it then released, which left it less dense, with wider voids. r²SCAN relaxed the cells to zero pressure, though a cube keeps a shear stress of about 1 GPa, and aged them: it put a vacancy (neutral, and +2) or a proton at each O, or a hydride beside each metal atom, relaxed, undid that and relaxed again, and kept any form that was over 0.04 eV lower with no O–O or metal–metal bond. A wider search can still find lower ones. A sputtered or ALD film isn't made so, and its structure may differ.", "known_errors": "At 34 sites r²SCAN's search was repeated with twice the effort and another seed. Of their 50 lowest barriers, 37 stayed within 0.05 eV. The rest moved by a median of 24%, and three several-fold, mostly as the defect began in another form. At the full cutoff and with opposite finite differences, 12 hops' r²SCAN prefactors moved by 0.08 of a decade (root mean square; 20%), but the harmonic approximation itself wasn't tested. Converged again in cells eight times as large, in r²SCAN at the lower cutoff, 61 barriers moved by 0.10 eV (root mean square; 12% of their mean), and most where the defect rearranges the film widely. Nine more had saddles whose filled level lay over r²SCAN's conduction edge or within 0.3 eV of it, and at least four of those ionised. Even with their electrons kept at the defect, the nine fell by 25% on average (17% in HSE06 at those structures), and two by over 75%. At the same structures, 31 r²SCAN barriers differed in VASP by 0.05 eV (root mean square; 6%). Against the RPA at the same structures, 36 barriers of defects with H were on average 12% lower in r²SCAN, and 7 to 8% in HSE06 and DD-PBE0, while HISS's scattered by 12%. For 24 of bare vacancies, the root mean square difference was 5% in HSE06 and DD-PBE0, 10% in r²SCAN and 14% in HISS. ", "lab_check": "We found no measured barrier or rate that is known to be this defect's, so these values are unchecked. Models of films' anneals and transistors' drift that were built on like calculations have missed their tests against measurements.", "cell": {"atoms": "In24 Ga24 Zn24 O96", "side_Å": 13.49, "film's_density_g/cm³": 5.24}, "site": "cell 6, site 94 (In2Ga), an O that was chosen at random, apart from its cell's others", "charges": [{"charge": "+2", "start": {"vacant_O_site_in_the_perfect_film,_which_isn't_the_chosen_one": {"its_metals_(and_how_many_O_each_has)": "Zn at 2.01 Å (5 O), Zn at 2.10 Å (4 O), In at 2.11 Å (5 O), In at 2.19 Å (6 O)", "Bader_charge_e": -1.29, "electron's_potential_energy_over_the_mean_at_O_eV": 0.27}}, "search": "20 relaxations at neighbouring places, 31 NEBs and 37 saddles", "hops": [{"hop": "the vacancy moves", "saddles_on_the_way": 3, "film's_change": {"furthest_move": "O by 2.16 Å", "move_over_0.5_Å": "3 O, 2 In, 1 Zn and 1 Ga", "bonds_broken": "3 In–O and 3 Zn–O", "bonds_made": "4 In–O and 1 Zn–O"}, "saddle": {"its_unstable_mode_moves_most": "O", "moving_O's_metals": "Ga at 1.78 Å (5 O), In at 2.04 Å (5 O)", "atoms_within_3.5_Å_of_the_moving_O_xyz": "O 0.00 0.00 0.00; Ga 1.52 0.47 0.81; In -0.71 -1.91 0.10; O -1.97 -0.92 -1.42; Zn -2.14 1.12 -1.34; O 1.37 2.46 0.63; O 0.96 0.70 2.64; Zn -1.00 1.10 2.53; O 2.39 -1.22 1.41; O -0.77 -1.85 2.32; O -1.11 2.75 -1.15; O 3.13 0.75 -0.38; Ga -0.29 3.30 0.40; O 0.84 -3.05 -1.07; O 1.44 0.01 -3.03; In -0.78 -0.78 -3.25", "imaginary_wavenumber_cm⁻¹": 76}, "end": {"metals_about_the_emptied_site": "InGaZn2"}, "end_over_the_start_eV": {"r²SCAN": 0.43, "HSE06": 0.39, "DD-PBE0": 0.36, "HISS": 0.28, "HSE06, relaxed": 0.4}, "barrier_eV": {"r²SCAN": 0.89, "HSE06": 0.98, "DD-PBE0": 1.0, "HISS": 1.03, "HSE06, relaxed": 0.98}, "barrier's_range_across_methods": {"eV": 0.14, "percent_of_their_mean": 14}, "zero-point_change_eV": -0.03, "other_saddles_that_slow_it": [{"over_r²SCAN's_highest_eV": {"r²SCAN": -0.09, "HSE06": -0.06, "DD-PBE0": -0.04, "HISS": 0.01}, "imaginary_wavenumber_cm⁻¹": 74, "zero-point_change_eV": -0.04, "prefactor_THz": {"100 °C": 56.0, "250 °C": 49.0, "400 °C": 47.0}}], "rates": {"100 °C": {"prefactor_THz": 41.0, "log10_of_the_rate_per_second": {"r²SCAN": 1.6, "HSE06": 0.3, "DD-PBE0": 0.1, "HISS": -0.6, "HSE06, relaxed": 0.4}, "range_in_decades": 2.1}, "250 °C": {"prefactor_THz": 40.0, "log10_of_the_rate_per_second": {"r²SCAN": 5.0, "HSE06": 4.1, "DD-PBE0": 3.9, "HISS": 3.4, "HSE06, relaxed": 4.1}, "range_in_decades": 1.6}, "400 °C": {"prefactor_THz": 39.0, "log10_of_the_rate_per_second": {"r²SCAN": 6.8, "HSE06": 6.1, "DD-PBE0": 6.0, "HISS": 5.6, "HSE06, relaxed": 6.2}, "range_in_decades": 1.2}}, "notes": ["Its rates count the other saddle given too, while the barrier and the prefactor beside them are those of r²SCAN's highest alone. A height over it is from single points at both saddles, as the search left them, with spin tested only at a narrow gap. Relaxed HSE06 takes HSE06's."]}, {"hop": "the vacancy moves", "saddles_on_the_way": 2, "film's_change": {"furthest_move": "O by 1.54 Å", "move_over_0.5_Å": "4 O, 1 Ga, 2 Zn and 2 In", "bonds_broken": "1 In–O, 1 Ga–O and 2 Zn–O", "bonds_made": "2 In–O, 1 Ga–O and 1 Zn–O"}, "saddle": {"its_unstable_mode_moves_most": "O", "moving_O's_metals": "Zn at 1.88 Å (5 O), Zn at 1.88 Å (5 O)", "atoms_within_3.5_Å_of_the_moving_O_xyz": "O 0.00 0.00 0.00; Zn -0.40 -0.01 1.83; Zn -0.01 1.84 -0.39; O 0.58 -1.79 2.15; O -2.00 1.57 -1.56; O -0.77 2.45 1.57; In -2.08 -1.76 -1.30; In 2.37 -0.78 1.85; O -0.66 -3.06 -0.61; O 1.32 0.97 2.75; O 1.84 2.57 -1.24; Zn -0.30 -3.21 1.16; O -1.29 -0.89 -3.05", "imaginary_wavenumber_cm⁻¹": 116}, "end": {"metals_about_the_emptied_site": "InGaZn2"}, "end_over_the_start_eV": {"r²SCAN": 0.49, "HSE06": 0.6, "DD-PBE0": 0.62, "HISS": 0.69, "HSE06, relaxed": 0.6}, "barrier_eV": {"r²SCAN": 0.95, "HSE06": 1.06, "DD-PBE0": 1.08, "HISS": 1.14, "HSE06, relaxed": 1.06}, "barrier's_range_across_methods": {"eV": 0.18, "percent_of_their_mean": 17}, "zero-point_change_eV": -0.01, "rates": {"100 °C": {"prefactor_THz": 14.0, "log10_of_the_rate_per_second": {"r²SCAN": 0.3, "HSE06": -1.2, "DD-PBE0": -1.4, "HISS": -2.2, "HSE06, relaxed": -1.2}, "range_in_decades": 2.5}, "250 °C": {"prefactor_THz": 14.0, "log10_of_the_rate_per_second": {"r²SCAN": 4.0, "HSE06": 2.9, "DD-PBE0": 2.7, "HISS": 2.2, "HSE06, relaxed": 2.9}, "range_in_decades": 1.8}, "400 °C": {"prefactor_THz": 13.0, "log10_of_the_rate_per_second": {"r²SCAN": 6.0, "HSE06": 5.2, "DD-PBE0": 5.1, "HISS": 4.6, "HSE06, relaxed": 5.2}, "range_in_decades": 1.4}}}, {"hop": "the vacancy moves", "saddles_on_the_way": 3, "film's_change": {"furthest_move": "O by 2.68 Å", "move_over_0.5_Å": "7 O, 4 In and 1 Zn", "bonds_broken": "4 In–O, 2 Ga–O and 2 Zn–O", "bonds_made": "4 In–O, 1 Ga–O and 3 Zn–O"}, "saddle": {"its_unstable_mode_moves_most": "O", "moving_O's_metals": "Ga at 1.96 Å (5 O), In at 2.05 Å (6 O), In at 2.06 Å (5 O)", "atoms_within_3.5_Å_of_the_moving_O_xyz": "O 0.00 0.00 0.00; Ga -0.64 -1.73 0.66; In 1.27 0.56 1.50; In -0.85 0.15 -1.87; O -1.66 -1.53 -1.03; O 0.89 -1.41 1.94; O -0.77 2.41 -1.39; O 2.90 0.16 0.05; O 1.10 2.64 0.77; In 2.44 -0.54 -1.82; O 0.75 -0.88 -2.94; O -2.11 -1.56 1.83; Ga 0.94 2.94 -1.02; Zn -1.53 3.11 0.37", "imaginary_wavenumber_cm⁻¹": 82}, "end": {"metals_about_the_emptied_site": "In2GaZn"}, "end_over_the_start_eV": {"r²SCAN": 0.31, "HSE06": 0.25, "DD-PBE0": 0.16, "HISS": 0.02, "HSE06, relaxed": 0.24}, "barrier_eV": {"r²SCAN": 1.32, "HSE06": 1.29, "DD-PBE0": 1.25, "HISS": 1.19, "HSE06, relaxed": 1.28}, "barrier's_range_across_methods": {"eV": 0.13, "percent_of_their_mean": 10}, "zero-point_change_eV": 0.02, "rates": {"100 °C": {"prefactor_THz": 6.7, "log10_of_the_rate_per_second": {"r²SCAN": -5.0, "HSE06": -4.6, "DD-PBE0": -4.1, "HISS": -3.3, "HSE06, relaxed": -4.5}, "range_in_decades": 1.7}, "250 °C": {"prefactor_THz": 8.1, "log10_of_the_rate_per_second": {"r²SCAN": 0.2, "HSE06": 0.4, "DD-PBE0": 0.9, "HISS": 1.4, "HSE06, relaxed": 0.6}, "range_in_decades": 1.2}, "400 °C": {"prefactor_THz": 8.8, "log10_of_the_rate_per_second": {"r²SCAN": 3.1, "HSE06": 3.3, "DD-PBE0": 3.6, "HISS": 4.0, "HSE06, relaxed": 3.3}, "range_in_decades": 1.0}}}]}, {"charge": "0", "start": {"vacant_O_site_in_the_perfect_film": {"its_metals_(and_how_many_O_each_has)": "Ga at 1.87 Å (5 O), In at 2.11 Å (5 O), In at 2.15 Å (5 O)", "Bader_charge_e": -1.3, "electron's_potential_energy_over_the_mean_at_O_eV": -0.09}, "trapped_electrons": {"of_the_highest_filled_level": "In with 4 O has 20% (and gains 0.61 e), In with 4 O has 16% (and gains 0.45 e)", "closest_of_those_metals": "In–In at 2.81 Å, against 3.68 in the perfect film"}}, "search": "13 relaxations at neighbouring places, 16 NEBs and 22 saddles", "ionising": "It can give electrons to the conduction band. In r²SCAN the lowest such way found has its top 0.49 eV over the start. That is only an upper bound, and has no rate, since the band lies well over its true edge at this k-point. That way is lower than any hop that was found at this charge, so in r²SCAN it would probably ionise first.", "hops": [{"hop": "the vacancy moves", "saddles_on_the_way": 1, "film's_change": {"furthest_move": "O by 2.10 Å", "move_over_0.5_Å": "4 O and 3 In", "bonds_broken": "4 In–O", "bonds_made": "4 In–O"}, "saddle": {"its_unstable_mode_moves_most": "O", "moving_O's_metals": "In at 2.18 Å (5 O), In at 2.23 Å (6 O), In at 2.28 Å (5 O), In at 2.42 Å (5 O)", "atoms_within_3.5_Å_of_the_moving_O_xyz": "O 0.00 0.00 0.00; In -0.92 1.64 -1.11; In 0.17 -2.15 -0.56; In 1.67 0.23 -1.54; In -1.02 0.62 2.11; In 2.24 -0.43 1.77; O -2.27 1.67 0.69; O 1.62 -2.20 1.01; O 1.23 2.54 -0.95; O 3.06 0.54 0.05; O -1.26 -1.38 2.62; O 2.02 -1.94 -1.77; O -1.76 -2.91 -0.05", "imaginary_wavenumber_cm⁻¹": 133}, "end": {"trapped_electrons": {"of_the_highest_filled_level": "In with 4 O has 20% (and gains 0.58 e), In with 4 O has 15% (and gains 0.49 e)", "closest_of_those_metals": "In–In at 2.76 Å, against 3.21 in the perfect film"}, "metals_about_the_emptied_site": "In3"}, "end_over_the_start_eV": {"r²SCAN": 0.0, "HSE06": 0.09, "DD-PBE0": 0.13, "HISS": 0.15, "HSE06, relaxed": 0.09}, "barrier_eV": {"r²SCAN": 0.7, "HSE06": 1.03, "DD-PBE0": 1.31, "HISS": 1.57, "HSE06, relaxed": 1.04}, "barrier's_range_across_methods": {"eV": 0.87, "percent_of_their_mean": 77}, "zero-point_change_eV": -0.09, "rates": {"100 °C": {"prefactor_THz": 660.0, "log10_of_the_rate_per_second": {"DD-PBE0": -2.8, "HISS": -6.4}, "range_in_decades": 3.5}, "250 °C": {"prefactor_THz": 480.0, "log10_of_the_rate_per_second": {"DD-PBE0": 2.1, "HISS": -0.4}, "range_in_decades": 2.5}, "400 °C": {"prefactor_THz": 420.0, "log10_of_the_rate_per_second": {"DD-PBE0": 4.8, "HISS": 2.9}, "range_in_decades": 2.0}}, "notes": ["At the saddle, in r²SCAN, HSE06 and relaxed HSE06, the highest filled level lies over the conduction edge or within 0.3 eV of it, so in a larger cell the band may take its electrons."]}]}], "note_on_the_runs": "A run of rough relaxations has up to four, with the time of all and the steps of the longest.", "run_times": ["rough r²SCAN relaxations of a search, in our DFT code, 11 runs (167 atoms): 70 to 640 s each on 8 vCPUs (AMD EPYC).", "rough r²SCAN bands, with their saddles and descents, in our DFT code, 47 runs (167 atoms): 134 to 2,057 s each on 8 vCPUs (AMD EPYC).", "r²SCAN saddle search and single point, in our DFT code, 5 runs (167 atoms): 329 to 464 s each on 8 vCPUs (AMD EPYC).", "single points in HSE06, DD-PBE0, HISS, with the search for lower states, in our DFT code, 8 runs (167 atoms): 39 to 118 s each on one H200.", "HSE06 saddle search and single point, in our DFT code, 4 runs (167 atoms): 33 to 43 s each on one H200.", "r²SCAN relaxation and single point, in our DFT code, 4 runs (167 atoms): 286 to 397 s each on 8 vCPUs (AMD EPYC).", "HSE06 relaxation and single point, in our DFT code, 4 runs (167 atoms): 22 to 24 s each on one H200.", "the whole cell's rough r²SCAN force constants, by finite differences, in our DFT code, 6 runs (167 atoms): 172 to 216 s each on one H200.", "the whole cell's rough r²SCAN force constants, by finite differences, in our DFT code (167 atoms): 207 s on one H100.", "single points in r²SCAN, HSE06, DD-PBE0, HISS, with the search for lower states, in our DFT code, 2 runs (167 atoms): 45 to 53 s each on one H100."]}